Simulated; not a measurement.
{"material": "P4₂/nmc HfO₂(001) on F-43m GaAs(100)", "family": "junctions of semiconductors and insulators", "design": {"substrate": "GaAs", "film": "HfO2 P4_2/nmc", "fit": 1}, "method": "One abrupt interface between two stoichiometric slabs in vacuum, at 0 K, with the film strained to the substrate. Indices are on the axes of each space group's standard setting. Each crystal was relaxed beforehand in r²SCAN+rVV10 in VASP. The learned potential PET-MAD ranked its faces and endings, and with D3 chose the arrangement, and but for magnetic metals and some other magnets set the film's thinning and inner displacements and each slab's far face, which DFT holds as they are. r²SCAN+rVV10 in our DFT code (PAW, 480 eV, dipole correction) relaxed up to 6 Å on each side of the interface, and the same atoms of each slab alone, for up to three pairs of endings. The values are those of the pair with the highest work of separation less the cost of its two cuts, which is the potential's less what the bare slabs gain in DFT. Band edges are those of the unstrained bulk crystals in HSE06, plus any spin–orbit shift from r²SCAN in VASP, lined up by the atoms' potentials in each slab's middle, and followed to the interface along any field there.", "check_against_measurements": {"summary": "The valence offsets were compared with published measurements on 103 pairs, whatever face was measured, and the conduction offsets on 40, many of them derived from measured gaps. They were 0.91 and 0.93 eV off (root mean square). Half of the valence offsets were within 0.38 eV, but 19 missed by over 1 eV, and the worst by 3.9 eV. Sorted afterwards, those with a face that is said to be made neutral by a partly filled plane, or with a warning of a field, did no better than predicting no change, and those with a gap of over 6 eV were about 1.2 eV off. The work and the dipole are unchecked. About a fifth of the library was added after this comparison: most of its magnets, ordered alloys and semimetals, every crystal of over 24 atoms, and those with Pr, Nd or a noble gas.", "properties": {"valence offset": {"bar": "missed, with a mean error in a change of 0.92 eV, against a bar of 0.35 and 1.76 for predicting no change", "least_change_taken_as_resolved": "0.95 eV"}, "conduction offset": {"bar": "missed, with a mean error in a change of 0.70 eV, against a bar of 0.35 and 1.42 for predicting no change", "least_change_taken_as_resolved": "0.95 eV"}}}, "known_limit": "Our DFT code often warns that a k-mesh, which is shifted off Γ, lacks the crystal's symmetry. For 107 bulk crystals with that warning, the HSE06 gaps were within 0.1 eV of VASP's. Its effect on the slabs is untested.", "warnings": ["Nothing tests how far the two crystals would react in time, or whether this interface could be grown. Other faces, endings or oxygen contents can give very different values."], "caution": "Some of these results are doubtful; see the notes after them.", "substrate": {"formula": "GaAs", "space_group": "F-43m", "lattice_lengths_A": [5.65, 5.65, 5.65], "face": "(100)", "cells_in_the_ending": 2, "outer_planes_before_relaxing": "Ga, As₂ at 1.4 Å, Ga₂ at 2.8 Å", "on_the_relaxed_bare_face": "each element's outermost atom lies at a depth of 0.0 Å for Ga and 0.1 Å for As", "hse06_gap_eV": 1.31, "r2scan_rvv10_gap_without_spin_orbit_coupling_eV": 1.02, "spin_orbit_coupling_included": true, "bare_ionisation_energy_eV": 4.86, "bare_electron_affinity_eV": 3.56}, "film": {"formula": "HfO2", "space_group": "P4_2/nmc", "lattice_lengths_A": [3.564, 3.564, 5.152], "face": "(001)", "cells_in_the_ending": 1, "outer_planes_before_relaxing": "O, Hf at 1.0 Å, O at 2.1 Å, O at 2.6 Å", "on_the_relaxed_bare_face": "each element's outermost atom lies at a depth of 0.0 Å for O and 0.9 Å for Hf", "note": "The lattice lengths are the unstrained crystal's, and the bare levels the strained film's.", "hse06_gap_eV": 6.3, "r2scan_rvv10_gap_without_spin_orbit_coupling_eV": 5.16, "spin_orbit_coupling_included": true, "bare_ionisation_energy_eV": 9.06, "bare_electron_affinity_eV": 2.75}, "fit": "5 cells of HfO₂(001) on 4 of GaAs(100), with [120] along [01-1], in 63.8 Å² and 169 atoms; the film is strained by +0.2% and +0.2% in the plane and +0.1% along its normal", "values": {"valence_offset_eV": -4.62, "conduction_offset_eV": 0.38, "work_of_separation_J_per_m2": 0.51, "shortest_distance_across_A": 1.98, "interface_dipole_eV": -0.42, "alignment": "straddling (type I), with the lower conduction edge in GaAs and the higher valence edge in GaAs"}, "standard_errors": {}, "definitions": {"valence_offset_eV": "The film's valence edge less the substrate's.", "conduction_offset_eV": "The film's conduction edge less the substrate's.", "work_of_separation_J_per_m2": "The energy to part the interface into two relaxed slabs, with the film still strained.", "shortest_distance_across_A": "The shortest distance between an atom of the substrate and one of the film.", "interface_dipole_eV": "How far joining raises the film's levels against the substrate's, from where a common vacuum level puts them."}, "search": ["the learned potential PET-MAD, with D3's dispersion, relaxed 32 placings of 2 pairs of endings, and has a work of separation of 0.56 J/m² for this one", "GaAs(100) is made neutral by a partly filled outer plane, and ends, before relaxing and in 2 cells of its face, in Ga, As₂ at 1.4 Å, Ga₂ at 2.8 Å", "HfO₂ ends, before relaxing and in one cell of its face, in O, Hf at 1.0 Å, O at 2.1 Å, O at 2.6 Å"], "other_endings": ["in the same DFT with GaAs ending in As, Ga₂ at 1.4 Å, As₂ at 2.8 Å, which ranks 0.18 J/m² behind: valence offset −3.86 eV, conduction offset +1.14 eV, dipole +0.14 eV and work of separation 0.68 J/m², with a bare ionisation energy of 5.06 eV for GaAs and O–As nearest across (its joined cell's furthest atom, of Ga, moved 2.09 Å; less sure, for states deep in a bare slab's gap, a rearranged joined cell, a rearranged bare slab and the start of a reaction or of mixing)"], "bonding": "shortest distance across 1.98 Å (O–Ga, the film's atom first); contacts within 1.17 times their covalent radii and 0.7 Å of both atoms' shortest: O–Ga 4.7 per nm² at 1.98–2.06 Å, Hf–As 4.7 per nm² at 3.17–3.41 Å", "structure": {"cell_A": [[0.0, 7.99, 0.0], [-7.99, 0.0, 0.0], [0.0, 0.0, 53.76]], "symbols": "Ga As As Ga Ga As As Ga Ga As As Ga Ga As As Ga Ga As As Ga Ga As As Ga Ga As As Ga Ga As As Ga Ga As As Ga Ga As As Ga Ga As As Ga Ga As As Ga Ga As As Ga Ga As As Ga Ga As As Ga Ga As As Ga O Hf O O Hf O O Hf O O Hf O O Hf O O Hf O O Hf O O Hf O O Hf O O Hf O O Hf O O Hf O O Hf O O Hf O O Hf O O Hf O O Hf O O Hf O O Hf O O Hf O O Hf O O Hf O O Hf O O Hf O O Hf O O Hf O O Hf O O Hf O O Hf O O Hf O O Hf O O Hf O O Hf O O Hf O O Hf O", "substrate_atoms": 64, "positions_from_the_learned_potential_A": [[-7.99, 7.99, 6.94], [-0.0, 5.7, 7.03], [-0.01, 2.29, 7.03], [-2.0, 5.99, 8.54], [-2.0, 2.0, 8.54], [-2.0, 3.99, 9.99], [-5.99, 3.99, 9.98], [-3.99, 3.99, 11.39], [-0.0, 3.99, 11.39], [-0.0, 5.99, 12.8], [-0.0, 2.0, 12.8], [-2.0, 5.99, 14.22], [-2.0, 2.0, 14.22], [-2.0, 3.99, 15.63], [-5.99, 3.99, 15.63], [-7.99, 0.0, 17.04], [-7.99, 3.99, 17.04], [-0.0, 5.99, 18.45], [-0.0, 2.0, 18.45], [-2.0, 5.99, 19.87], [-2.0, 2.0, 19.87], [-2.0, 3.99, 21.28], [-5.99, 3.99, 21.28], [-0.0, 7.97, 22.71], [-0.02, 4.02, 22.69], [-0.05, 5.98, 24.14], [-0.06, 2.02, 24.04], [-6.02, 1.95, 25.37], [-1.99, 2.09, 25.56], [-1.86, 4.0, 27.13], [-5.44, 3.84, 26.81], [-7.56, 3.72, 27.83], [-3.99, 3.99, 6.94], [-4.0, 1.71, 7.03], [-4.0, 6.28, 7.03], [-6.0, 2.0, 8.54], [-6.0, 5.99, 8.54], [-6.0, 7.99, 9.99], [-2.0, 7.99, 9.98], [-7.99, 0.0, 11.39], [-3.99, 0.0, 11.39], [-3.99, 2.0, 12.8], [-3.99, 5.99, 12.8], [-5.99, 2.0, 14.22], [-5.99, 5.99, 14.22], [-5.99, 0.0, 15.63], [-2.0, 0.0, 15.63], [-3.99, 3.99, 17.04], [-3.99, 0.0, 17.04], [-3.99, 2.0, 18.45], [-3.99, 5.99, 18.45], [-5.99, 2.0, 19.87], [-5.99, 5.99, 19.87], [-5.99, 0.0, 21.28], [-2.0, 0.0, 21.28], [-3.99, 4.02, 22.72], [-3.97, 7.97, 22.71], [-3.95, 1.99, 24.06], [-3.94, 6.0, 24.18], [-1.97, 6.06, 25.74], [-6.01, 5.91, 25.52], [-6.62, 7.98, 26.82], [-2.03, 0.19, 27.1], [-4.39, 0.26, 27.43], [-2.62, 1.18, 46.82], [-3.42, 7.57, 45.88], [-5.02, 0.38, 44.96], [-2.62, 1.18, 44.22], [-4.2, 2.01, 43.25], [-5.0, 0.4, 42.25], [-2.6, 1.2, 41.65], [-3.4, 7.6, 40.64], [-5.0, 0.41, 39.61], [-2.61, 1.21, 39.1], [-4.2, 2.01, 38.06], [-5.0, 0.41, 37.03], [-2.6, 1.21, 36.52], [-3.4, 7.6, 35.49], [-5.0, 0.43, 34.44], [-2.59, 1.23, 33.84], [-4.24, 2.02, 32.93], [-4.74, 0.33, 31.89], [-2.17, 1.1, 31.01], [-3.2, 7.5, 30.36], [-4.71, 0.45, 29.35], [-4.22, 5.97, 46.82], [-5.02, 4.38, 45.88], [-6.62, 5.17, 44.96], [-4.22, 5.98, 44.22], [-5.8, 6.8, 43.25], [-6.6, 5.2, 42.25], [-4.2, 6.0, 41.65], [-5.0, 4.4, 40.64], [-6.6, 5.2, 39.61], [-4.2, 6.0, 39.1], [-5.8, 6.8, 38.06], [-6.6, 5.2, 37.03], [-4.2, 6.0, 36.52], [-5.0, 4.4, 35.49], [-6.58, 5.23, 34.43], [-4.17, 6.01, 33.86], [-5.76, 6.8, 32.87], [-6.53, 5.16, 31.86], [-4.12, 5.86, 31.16], [-5.13, 4.42, 30.2], [-6.86, 5.04, 29.24], [-7.42, 7.57, 46.82], [-0.22, 5.97, 45.88], [-1.82, 6.77, 44.96], [-7.41, 7.57, 44.22], [-1.01, 0.41, 43.25], [-1.8, 6.8, 42.25], [-7.39, 7.6, 41.65], [-0.21, 6.0, 40.64], [-1.81, 6.8, 39.61], [-7.4, 7.6, 39.1], [-1.01, 0.41, 38.06], [-1.8, 6.8, 37.03], [-7.4, 7.6, 36.52], [-0.21, 6.0, 35.49], [-1.79, 6.83, 34.46], [-7.36, 7.61, 33.82], [-0.98, 0.47, 32.9], [-1.7, 6.75, 31.93], [-7.18, 7.54, 31.05], [-0.24, 5.96, 30.39], [-1.85, 6.42, 29.38], [-1.02, 4.38, 46.82], [-1.82, 2.78, 45.88], [-3.42, 3.57, 44.96], [-1.02, 4.38, 44.22], [-2.61, 5.2, 43.25], [-3.4, 3.6, 42.25], [-1.0, 4.4, 41.65], [-1.81, 2.81, 40.64], [-3.4, 3.6, 39.61], [-1.01, 4.4, 39.1], [-2.6, 5.2, 38.06], [-3.4, 3.6, 37.03], [-1.01, 4.4, 36.52], [-1.81, 2.81, 35.49], [-3.4, 3.63, 34.44], [-0.98, 4.4, 33.91], [-2.6, 5.13, 32.91], [-3.13, 3.42, 31.94], [-0.91, 4.27, 31.26], [-1.9, 2.89, 30.15], [-3.62, 3.45, 29.42], [-5.82, 2.78, 46.82], [-6.61, 1.18, 45.88], [-0.22, 1.97, 44.96], [-5.81, 2.78, 44.22], [-7.4, 3.61, 43.25], [-0.2, 2.0, 42.25], [-5.8, 2.8, 41.65], [-6.6, 1.21, 40.64], [-0.21, 2.01, 39.61], [-5.8, 2.8, 39.1], [-7.4, 3.6, 38.06], [-0.21, 2.01, 37.03], [-5.8, 2.8, 36.52], [-6.6, 1.21, 35.49], [-0.22, 2.0, 34.43], [-5.8, 2.83, 33.92], [-7.4, 3.6, 32.9], [-7.85, 1.87, 31.91], [-5.61, 2.77, 31.23], [-6.51, 1.24, 30.26], [-7.88, 2.35, 29.27]], "relaxed_positions_A": [[-7.99, 7.99, 6.94], [-0.0, 5.7, 7.03], [-0.01, 2.29, 7.03], [-2.0, 5.99, 8.54], [-2.0, 2.0, 8.54], [-2.0, 3.99, 9.99], [-5.99, 3.99, 9.98], [-3.99, 3.99, 11.39], [0.0, 3.99, 11.39], [0.0, 5.99, 12.8], [0.0, 2.0, 12.8], [-2.0, 5.99, 14.22], [-2.0, 2.0, 14.22], [-2.0, 3.99, 15.63], [-5.99, 3.99, 15.63], [-7.99, 0.0, 17.04], [-7.99, 3.99, 17.04], [0.0, 5.99, 18.45], [0.0, 2.0, 18.45], [-2.0, 5.99, 19.87], [-2.0, 2.0, 19.87], [-2.0, 3.99, 21.28], [-5.99, 3.99, 21.28], [0.0, 7.98, 22.71], [-0.02, 4.03, 22.68], [-0.04, 5.99, 24.15], [-0.03, 2.04, 24.06], [-6.0, 1.96, 25.41], [-1.99, 2.1, 25.54], [-1.89, 4.01, 27.12], [-5.4, 3.86, 26.9], [-7.6, 3.72, 27.74], [-3.99, 3.99, 6.94], [-4.0, 1.71, 7.03], [-4.0, 6.28, 7.03], [-6.0, 2.0, 8.54], [-6.0, 5.99, 8.54], [-6.0, 7.99, 9.99], [-2.0, 7.99, 9.98], [-7.99, 0.0, 11.39], [-3.99, 0.0, 11.39], [-3.99, 2.0, 12.8], [-3.99, 5.99, 12.8], [-5.99, 2.0, 14.22], [-5.99, 5.99, 14.22], [-5.99, 0.0, 15.63], [-2.0, 0.0, 15.63], [-3.99, 3.99, 17.04], [-3.99, 0.0, 17.04], [-3.99, 2.0, 18.45], [-3.99, 5.99, 18.45], [-5.99, 2.0, 19.87], [-5.99, 5.99, 19.87], [-5.99, 0.0, 21.28], [-2.0, 0.0, 21.28], [-4.0, 4.03, 22.72], [-3.98, 7.96, 22.69], [-3.96, 1.98, 24.07], [-3.96, 6.02, 24.2], [-1.97, 6.08, 25.71], [-6.02, 5.92, 25.56], [-6.63, 7.99, 26.92], [-2.0, 0.21, 27.12], [-4.36, 0.29, 27.38], [-2.62, 1.15, 46.74], [-3.42, 7.54, 45.8], [-5.02, 0.35, 44.87], [-2.62, 1.15, 44.13], [-4.2, 1.98, 43.16], [-5.0, 0.38, 42.17], [-2.6, 1.18, 41.56], [-3.4, 7.57, 40.56], [-5.0, 0.38, 39.52], [-2.6, 1.18, 39.01], [-4.2, 1.98, 37.98], [-5.0, 0.38, 36.95], [-2.6, 1.18, 36.44], [-3.4, 7.57, 35.4], [-5.0, 0.39, 34.39], [-2.6, 1.18, 33.78], [-4.25, 1.97, 32.83], [-4.77, 0.29, 31.84], [-2.2, 1.06, 30.99], [-3.22, 7.47, 30.29], [-4.71, 0.46, 29.32], [-4.22, 5.95, 46.74], [-5.01, 4.35, 45.8], [-6.61, 5.14, 44.87], [-4.22, 5.95, 44.13], [-5.8, 6.77, 43.16], [-6.59, 5.17, 42.17], [-4.2, 5.97, 41.56], [-5.0, 4.37, 40.56], [-6.6, 5.17, 39.52], [-4.2, 5.97, 39.01], [-5.8, 6.77, 37.98], [-6.6, 5.17, 36.95], [-4.2, 5.97, 36.44], [-5.0, 4.37, 35.4], [-6.58, 5.19, 34.38], [-4.18, 5.96, 33.77], [-5.78, 6.75, 32.77], [-6.59, 5.14, 31.79], [-4.19, 5.82, 31.05], [-5.15, 4.35, 30.03], [-6.94, 5.02, 29.18], [-7.42, 7.54, 46.74], [-0.22, 5.94, 45.8], [-1.82, 6.74, 44.87], [-7.41, 7.55, 44.13], [-1.01, 0.38, 43.16], [-1.8, 6.77, 42.17], [-7.39, 7.57, 41.56], [-0.21, 5.97, 40.56], [-1.8, 6.77, 39.52], [-7.4, 7.57, 39.01], [-1.01, 0.38, 37.98], [-1.8, 6.77, 36.95], [-7.4, 7.57, 36.44], [-0.21, 5.97, 35.4], [-1.79, 6.79, 34.42], [-7.37, 7.56, 33.75], [-0.99, 0.42, 32.8], [-1.75, 6.71, 31.89], [-7.24, 7.53, 31.0], [-0.28, 5.93, 30.32], [-1.9, 6.34, 29.34], [-1.02, 4.35, 46.74], [-1.82, 2.75, 45.8], [-3.42, 3.54, 44.87], [-1.02, 4.35, 44.13], [-2.61, 5.17, 43.16], [-3.4, 3.57, 42.17], [-1.0, 4.37, 41.56], [-1.81, 2.78, 40.56], [-3.4, 3.57, 39.52], [-1.01, 4.37, 39.01], [-2.6, 5.17, 37.98], [-3.4, 3.57, 36.95], [-1.0, 4.37, 36.44], [-1.81, 2.78, 35.4], [-3.4, 3.59, 34.4], [-0.98, 4.36, 33.84], [-2.6, 5.06, 32.81], [-3.17, 3.37, 31.89], [-0.97, 4.25, 31.21], [-1.88, 2.82, 30.06], [-3.62, 3.34, 29.4], [-5.82, 2.75, 46.74], [-6.61, 1.15, 45.8], [-0.22, 1.94, 44.87], [-5.81, 2.75, 44.13], [-7.4, 3.58, 43.16], [-0.2, 1.97, 42.17], [-5.79, 2.77, 41.56], [-6.6, 1.18, 40.56], [-0.21, 1.98, 39.52], [-5.8, 2.77, 39.01], [-7.4, 3.58, 37.98], [-0.2, 1.98, 36.95], [-5.8, 2.78, 36.44], [-6.6, 1.18, 35.4], [-0.23, 1.95, 34.38], [-5.8, 2.79, 33.83], [-7.41, 3.55, 32.79], [-7.89, 1.84, 31.84], [-5.67, 2.75, 31.13], [-6.53, 1.19, 30.12], [-7.93, 2.32, 29.21]], "largest_force_eV_per_A": 0.049}, "notes_on_the_results": {"warnings": ["GaAs's bare levels, and so the dipole, are those of its partly filled plane, and may be far from a real surface's. So may the line-up, where the crystals hardly bond."]}, "run_times": ["structure search with the learned potential PET-MAD and D3 (169 atoms): 434 s on 16 vCPUs (AMD EPYC).", "r²SCAN+rVV10 potentials and edges of a bulk crystal in our DFT code, 2 runs (2 to 6 atoms): 4 to 9 s each on 16 vCPUs (AMD EPYC, Intel Xeon).", "HSE06 band edges of a bulk crystal in our DFT code, 2 runs (2 to 6 atoms): 7 to 11 s each on 16 vCPUs (AMD EPYC, Intel Xeon).", "r²SCAN+rVV10 relaxation of a slab in our DFT code, 5 runs (64 to 169 atoms): 42 to 902 s each on 16 vCPUs (AMD EPYC).", "r²SCAN+rVV10 single point of a slab in our DFT code, 5 runs (64 to 169 atoms): 69 to 594 s each on 16 vCPUs (AMD EPYC)."]}